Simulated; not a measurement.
{"formula": "La2MnNi9", "space_group": "Cmmm", "property": "magnetocrystalline anisotropy and orbital moments", "method": {"name": "r²SCAN with spin–orbit coupling, in the projected form, by second variation, summed by tetrahedra", "program": "dft", "known_error": "On 20 ferromagnetic metals in our tests, given their measured structures and orders, it had the measured easy direction for 16 and the anisotropy constant within a factor of two for 10, but another order can reverse its sign. r²SCAN has no unique form for spins that can tilt. On 60 random magnets with small cells, in the DFT code but with smearing, older PAW data and coarser k-meshes, the spin–orbit part in its multicollinear form, which we trust less, differed from the projected form's by a median of 21%, and had the other sign for 6. In the projected form, second variation came within 10% of self-consistent runs for 56 of the 58 of those that had both."}, "notes": ["The anisotropy field is 2K/M, the magnetic hardness is √(K/μ₀M²), and the bound on the energy product is for a coercivity as large as that field.", "The anisotropy is for 0 K, and includes the dipolar energy. We haven't tested the orbital moments against measurements.", "An element's sites are numbered as they come in the structure.", "The remaining notes are on the crystal's structure and ground state.", "r²SCAN can give a metal moments that are too large, or that the real one lacks, and can choose the wrong order."], "values": {"anisotropy_constant_MJ_per_m3": 0.24, "anisotropy_energy_meV_per_magnetic_atom": 0.088, "easy_axis": "a", "hard_axis": "b", "direction_is_clear_of_the_k_point_error": true, "anisotropy_field_T": 1.4, "magnetic_hardness_parameter": 1.25, "bound_on_the_energy_product_kJ_per_m3": 39, "spin_magnetisation_T": 0.44, "orbital_moments_μB": {"spins along a": {"La": -0.007, "Mn": 0.019, "Ni1": 0.039, "Ni2": 0.033, "Ni3": 0.028, "Ni4": 0.025}, "spins along c": {"La": -0.007, "Mn": 0.012, "Ni1": 0.032, "Ni2": 0.034, "Ni3": 0.027, "Ni4": 0.022}}}, "structure": {"cell": {"a": 4.996, "b": 8.63, "c": 7.989}, "sites": [["La", "4k", 0, 0, 0.2614], ["Mn", "2b", 0.5, 0, 0], ["Ni", "2c", 0.5, 0, 0.5], ["Ni", "4e", 0.25, 0.25, 0], ["Ni", "4f", 0.25, 0.25, 0.5], ["Ni", "8n", 0, 0.3288, 0.2515]], "relaxed_in": "r²SCAN", "starting_structure": "a guess, made by putting other elements into another crystal's structure, and relaxing or resizing it with learned potentials"}, "ground_state": {"method": "r²SCAN", "program": "dft", "energy_above_hull_meV_per_atom": 13, "magnetic_order": "ferromagnetic"}, "notes_on_the_results": {"notes": ["Spin–orbit coupling is added to the collinear state by second variation. In r²SCAN the spin moments within atomic spheres are La −0.09, Mn 3.59, Ni1 0.50, Ni2 0.54, Ni3 0.37, Ni4 0.37 μB. The magnetic atoms are taken to be those of Mn and Ni2.", "The easiest direction is a. Spins along c cost 0.088 meV per magnetic atom more, and along b, the hardest, 0.108. The barrier between the first two is K = 0.245 MJ/m³, to within about 0.022 from the k-points and how they are summed.", "In meV per magnetic atom, the energy along c less that along a is made of +0.073 from spin–orbit coupling in second variation with smearing, +0.016 from removing the smearing and −0.001 from the dipolar fields between the atoms (without a sample's shape). Half the change in each element's spin–orbit energy is La +0.023, Mn +0.061, Ni −0.016. That splits what two elements cause together equally between them, and would add up to the first part if second order were exact.", "Orbital moments are means over a site's atoms, projected on orthogonalised (Löwdin) atomic orbitals, in second variation, and positive where parallel to the atom's spin.", "The dipolar part is summed over the spin density of the run without spin–orbit coupling. It leaves out each atom's field on itself, taking an atom to be all the points that lie nearest to it. With touching spheres as the atoms, it would be +0.001 meV per magnetic atom, in place of −0.001.", "In its projected form, r²SCAN sees the spin density only along the direction that is being tested, so a tilt of the spins away from that direction has no exchange field.", "The finest k-mesh has 2,048 points. The directions' energies are summed on it by tetrahedra, which have no smearing but converge more slowly with the k-mesh. The density, the spin and orbital moments and the elements' shares have a Gaussian smearing of 0.1 eV. The PAW data and the cutoff, of 528 eV, are the defaults of the DFT code."]}, "run_times": {"this_property": ["r²SCAN single point (12 atoms, 256 k-points, spin-polarised): 34 s on 8 vCPUs (Intel Xeon).", "NumPy and SciPy, dipolar sum over the spin density: 6 s on 8 vCPUs (Intel Xeon).", "r²SCAN single point with force-theorem magnetic anisotropy, continued from the converged state (12 atoms, 256 k-points, 2,048-point k-mesh for the non-self-consistent bands, spin-polarised): 5.5 min on 8 vCPUs (Intel Xeon).", "Together these used 50 vCPU-minutes."]}}